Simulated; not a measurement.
{"reaction": "Al(CH3)2Cl + Si(CH3)3(N(CH3)2) → Al(N(CH3)2)(CH3)Cl + Si(CH3)4", "what": "Exchange of ligands in the gas: CH3 on Al changes places with N(CH3)2 on the Si of Si(CH3)3(N(CH3)2).", "about": "One reaction of two uncharged molecules in the gas. The first is a precursor for atomic layer or chemical vapour deposition, a fragment of one or the product of its earlier exchanges, and the other a co-reactant, etchant, by-product or radical that it may meet. Such reactions run where doses overlap, and are only analogues of those on a surface. The reaction was listed by rule, so the same pair may react faster in another way, and its molecules may never have been made. Each is taken as a monomer, though some, such as BH3 and many of Al's, dimerise. Formulas show which atoms are joined, and no multiple bonds.", "method": {"program": "PySCF 2.15.1, in Gaussian basis sets with density fitting. Elements beyond Kr have scalar-relativistic core potentials, and lighter ones no relativity.", "search": "The learned potential OrbMol-v2 searched each molecule's shapes, conformers and spins. It sought the path from random guesses with the bonds half made, and by drawing the free molecules together, and followed each saddle down on both sides. Isomers of one complex are taken to interconvert freely.", "structures": "The lowest few forms of each molecule and the lowest path's saddles were relaxed in ωB97X-D3(BJ), in def2-TZVP with def2-SVP on C and H. So were that path's intermediates, and the reactants' complex and the deepest one where the potential binds them by over 34 kJ/mol, in one whole spin. That functional also gave the harmonic vibrations (by finite differences), the dipoles, the Mayer bond orders and the Hirshfeld charges, whose free atoms are spherical, spin-restricted Hartree–Fock ones.", "energies": "Single points on those structures in def2-TZVPD, with no counterpoise correction. ωB97M-V is the main method, and each molecule has the spin that is lowest in it. Open shells are unrestricted, and so is a singlet saddle, pair's complex or molecule with a partly filled d shell, where ωB97X-D3(BJ) finds that lower. Those states were tested for stability only in that functional, from which the others start. The d⁰ molecules of Cr, Ru and Os were tested too, unless a doubt says otherwise, but are taken as open shells only where all four functionals prefer that by 8 kJ/mol or more, since exact exchange favours it. Other singlet molecules are restricted and untested. r²SCAN has no exact exchange, and usually puts barriers too low. Spin–orbit coupling is left out, but for the levels of free O, OH and halogen atoms, which are from separate first-order PBE0 runs in our DFT code.", "CCSD(T)": "On restricted Hartree–Fock orbitals with a frozen core, in def2-TZVPP, plus MP2's change on going to def2-QZVPP. It isn't extrapolated to a complete basis. Transition metals' outer s and p shells, and the d shells of Ga to Br and In to I, are correlated in these valence bases with no counterpoise correction, which overbinds their saddles and complexes (by up to 26 kJ/mol, or 39%, in a few tests in MP2).", "thermal_terms": "Ideal gases at 1 bar, of rigid rotors with unscaled harmonic vibrations, each in one conformer. The entropy of modes under about 100 cm⁻¹ is damped by Grimme's formula. All the methods share these terms.", "rates": "Transition-state theory from the free reactants over each saddle, with Eckart's tunnelling. That is in series with their meeting, as hard spheres 5 Å across, and with the products' parting, by detailed balance with such a meeting (or for a single product, with its falling apart at kT/h). They're forward rates, in the limit of high pressure, with any complex in a steady state. An error of 10 kJ/mol changes one eightfold at 300 °C. The shared entropies' error can be tenfold too, and isn't in the spread."}, "known_errors": ["Against measurements on small molecules, ωB97M-V missed three of our five marks. Its reaction enthalpies are off by 7 kJ/mol on average (8%) in 27 cases with no transition metal, which passed, and by 20 (24%) in 14 with one, which missed. Its 16 rates of abstraction are off threefold on average, which passed. Its 12 other rates are off twentyfold, and their changes between like cases by 106%, which missed. The worst are its only two of transition metals: Ti(NMe2)4 with NH3 is ten million times too slow, for no known reason, and Fe(CO)4 with H2, which changes spin, 20,000 times too fast. Its 20 activation energies are off by 7 kJ/mol (42%), which missed. In that order CCSD(T), which lacks that Ti case, is off by 6%, 16%, elevenfold, eightfold and 21%. Four more cases have no calculated rate. Nearly all the rates are of silanes and germanes, and none is of Mo, W, Ru, Rh or Ir, nor of an exchange between centres, a silylation, an addition to an oxo or a transfer of O.", "In 47 random cases with a rate, most of them small, a separate search from other random starts gave one over ten times higher in 1 (2%), by 300,000 times, and over ten times lower in 2.", "DFT refines only the potential's lowest saddle for a stage, unless that fails. "], "molecules": {"Al(CH3)2Cl": {"spin": "singlet", "reacting_bonds": ["Al–C 1.94 Å, order 1.10"], "charges_e": ["Al +0.58"], "dipole_D": 2.18, "symmetry_number": 2}, "Si(CH3)3(N(CH3)2)": {"spin": "singlet", "reacting_bonds": ["Si–N 1.74 Å, order 1.07"], "charges_e": ["Si +0.41"], "dipole_D": 0.31, "symmetry_number": 1}, "Al(N(CH3)2)(CH3)Cl": {"spin": "singlet", "reacting_bonds": ["Al–N 1.76 Å, order 1.19"], "charges_e": ["Al +0.56"], "dipole_D": 2.26, "symmetry_number": 1}, "Si(CH3)4": {"spin": "singlet", "reacting_bonds": ["Si–C 1.88 Å, order 1.12"], "charges_e": ["Si +0.39"], "dipole_D": 0.0, "symmetry_number": 12}}, "reaction_enthalpy_at_298_K_kJ_mol": {"ωB97M-V": -34.9, "PW6B95-D3(BJ)": -37.3, "PBE0-D3(BJ)": -36.9, "r²SCAN-D4": -39.2, "CCSD(T)": -38.2, "range": "4.3 kJ/mol, 12% of their mean size", "signs": "agree"}, "of_which_zero_point_kJ_mol": 4.1, "reaction_entropy_at_298_K_J_mol_K": -30.2, "ωB97M-V_reaction_free_energy_at_1_bar_kJ_mol": {"100 °C": -24.1, "200 °C": -21.9, "300 °C": -19.7, "400 °C": -17.6}, "paths": [{"whole_spin": "singlet", "tries": 128, "path": "The lowest found. A lower one may exist.", "stages": [{"saddle_between": "the reactants' complex and the products' complex, by descents on the potential, whose saddle is like this one", "imaginary_mode_cm-1": "208i", "enthalpy_over_the_free_reactants_at_298_K_kJ_mol": {"ωB97M-V": 51.6, "PW6B95-D3(BJ)": 45.1, "PBE0-D3(BJ)": 48.1, "r²SCAN-D4": 48.8, "range": "6.5 kJ/mol, 13% of their mean size", "signs": "agree"}, "of_which_zero_point_kJ_mol": 16.2, "entropy_at_298_K_J_mol_K": -245.3, "parting": ["Al–C 2.08 Å, order 0.63", "Si–N 2.08 Å, order 0.55"], "forming": ["Al–N 1.89 Å, order 0.71", "Si–C 2.25 Å, order 0.54"], "other_bonds_between_the_two": ["Al–Si 2.77 Å, order 0.15"], "charge_on_the_first_reactants_atoms_e": -0.07, "structure_Å": "Al 0.00 0.00 0.00; C -0.11 -1.89 0.46; H 0.29 -2.48 -0.38; H 0.49 -2.14 1.35; H -1.14 -2.24 0.65; C -1.74 0.68 -0.92; H -0.94 0.80 -1.68; H -2.28 1.63 -1.05; H -2.39 -0.14 -1.28; Cl 1.71 0.44 -1.22; C 0.52 1.22 2.56; H 1.58 1.45 2.42; H 0.12 1.91 3.33; H 0.44 0.19 2.95; N -0.21 1.36 1.29; C 0.12 2.67 0.71; H -0.45 2.84 -0.21; H -0.11 3.48 1.42; H 1.19 2.72 0.46; Si -2.26 1.00 1.25; C -2.69 2.76 1.73; H -2.73 3.44 0.87; H -3.70 2.75 2.17; H -2.01 3.19 2.48; C -3.98 0.42 0.63; H -4.39 1.00 -0.20; H -4.68 0.52 1.48; H -3.99 -0.65 0.34; C -2.12 -0.17 2.73; H -3.11 -0.61 2.93; H -1.42 -1.00 2.59; H -1.81 0.38 3.63"}], "lowest_complexes_found": [{"what": "the reactants' complex", "enthalpy_over_the_free_reactants_at_298_K_kJ_mol": {"ωB97M-V": -121.4, "PW6B95-D3(BJ)": -120.0, "PBE0-D3(BJ)": -117.2, "r²SCAN-D4": -117.3, "range": "4.2 kJ/mol, 4% of their mean size", "signs": "agree"}, "entropy_at_298_K_J_mol_K": -218.4, "parting": ["Al–C 1.96 Å, order 1.10", "Si–N 1.83 Å, order 0.82"], "forming": ["Al–N 2.04 Å, order 0.49", "Si–C 4.09 Å, order 0.00"], "charge_on_the_first_reactants_atoms_e": -0.32}]}], "rates": {"°C": [100, 200, 300, 400], "log10_rate_constant_cm3_per_molecule_and_s": {"ωB97M-V": [-26.4, -24.6, -23.3, -22.4], "PW6B95-D3(BJ)": [-25.4, -23.8, -22.7, -21.9], "PBE0-D3(BJ)": [-25.9, -24.2, -23.0, -22.2], "r²SCAN-D4": [-26.0, -24.2, -23.1, -22.2], "range": [1.0, 0.8, 0.6, 0.5]}, "ωB97M-V_log10_chance_per_collision": [-16.8, -15.1, -13.9, -13.0], "ωB97M-V_limited_at_300_°C_by": "a saddle", "ωB97M-V_tunnelling_factor_at_the_highest_saddle": [1.0, 1.0, 1.0, 1.0]}, "run_times": ["search over shapes, conformers and spins, with the learned potential OrbMol-v2, 4 runs (10 to 22 atoms): 28 to 74 s each on 4 vCPUs (AMD EPYC).", "ωB97X-D3(BJ) relaxations and vibrations, and single points in four functionals, in PySCF (10 atoms): 141 s on 4 vCPUs (AMD EPYC).", "ωB97X-D3(BJ) relaxations and vibrations, and single points in four functionals, in PySCF, 3 runs (15 to 22 atoms): 282 to 660 s each on 8 vCPUs (AMD EPYC).", "search for a reaction's path, with the learned potential OrbMol-v2, 2 runs (32 atoms): 1,175 to 1,296 s each on 16 vCPUs (AMD EPYC).", "ωB97X-D3(BJ) saddle search and vibrations, and single points in four functionals, in PySCF (32 atoms): 4,385 s on 16 vCPUs (Intel Xeon).", "ωB97X-D3(BJ) relaxation of a complex, its vibrations, and single points in four functionals, in PySCF (32 atoms): 3,262 s on 16 vCPUs (AMD EPYC).", "CCSD(T) in a triple-zeta basis, and MP2 in that and a quadruple-zeta one, in PySCF (10 atoms): 167 s on 8 vCPUs (AMD EPYC).", "CCSD(T) in a triple-zeta basis, and MP2 in that and a quadruple-zeta one, in PySCF (22 atoms): 2,165 s on 32 vCPUs (AMD EPYC).", "CCSD(T) in a triple-zeta basis, and MP2 in that and a quadruple-zeta one, in PySCF, 2 runs (15 to 17 atoms): 1,135 to 1,213 s each on 16 vCPUs (AMD EPYC)."]}